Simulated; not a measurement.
{"material": "P6₃mc InN(10-10) on R-3m Ba₃Nb₂O₈(0001)", "family": "junctions of semiconductors and insulators", "design": {"substrate": "Ba3Nb2O8", "film": "InN", "fit": 1}, "method": "One abrupt interface between two stoichiometric slabs in vacuum, at 0 K, with the film strained to the substrate. Indices are on the axes of each space group's standard setting. Each crystal was relaxed beforehand in r²SCAN+rVV10 in VASP. The learned potential PET-MAD ranked its faces and endings, and with D3 chose the arrangement, and but for magnetic metals and some other magnets set the film's thinning and inner displacements and each slab's far face, which DFT holds as they are. r²SCAN+rVV10 in our DFT code (PAW, 480 eV, dipole correction) relaxed up to 6 Å on each side of the interface, and the same atoms of each slab alone, for up to three pairs of endings. The values are those of the pair with the highest work of separation less the cost of its two cuts, which is the potential's less what the bare slabs gain in DFT. Band edges are those of the unstrained bulk crystals in HSE06, plus any spin–orbit shift from r²SCAN in VASP, lined up by the atoms' potentials in each slab's middle, and followed to the interface along any field there.", "check_against_measurements": {"summary": "The valence offsets were compared with published measurements on 103 pairs, whatever face was measured, and the conduction offsets on 40, many of them derived from measured gaps. They were 0.91 and 0.93 eV off (root mean square). Half of the valence offsets were within 0.38 eV, but 19 missed by over 1 eV, and the worst by 3.9 eV. Sorted afterwards, those with a face that is said to be made neutral by a partly filled plane, or with a warning of a field, did no better than predicting no change, and those with a gap of over 6 eV were about 1.2 eV off. The work and the dipole are unchecked. About a fifth of the library was added after this comparison: most of its magnets, ordered alloys and semimetals, every crystal of over 24 atoms, and those with Pr, Nd or a noble gas.", "properties": {"valence offset": {"bar": "missed, with a mean error in a change of 0.92 eV, against a bar of 0.35 and 1.76 for predicting no change", "least_change_taken_as_resolved": "0.95 eV"}, "conduction offset": {"bar": "missed, with a mean error in a change of 0.70 eV, against a bar of 0.35 and 1.42 for predicting no change", "least_change_taken_as_resolved": "0.95 eV"}}}, "known_limit": "Our DFT code often warns that a k-mesh, which is shifted off Γ, lacks the crystal's symmetry. For 107 bulk crystals with that warning, the HSE06 gaps were within 0.1 eV of VASP's. Its effect on the slabs is untested.", "warnings": ["Nothing tests whether the two crystals would react, or whether this interface could be grown. Other faces, endings or oxygen contents can give very different values."], "caution": "Some of these results are doubtful; see the notes after them.", "substrate": {"formula": "Ba3Nb2O8", "space_group": "R-3m", "lattice_lengths_A": [6.006, 6.006, 21.349], "face": "(0001)", "cells_in_the_ending": 1, "outer_planes_before_relaxing": "Ba, O₃ at 0.7 Å, Nb at 1.3 Å, O at 2.6 Å", "hse06_gap_eV": 6.19, "r2scan_rvv10_gap_without_spin_orbit_coupling_eV": 5.24, "spin_orbit_coupling_included": true, "bare_ionisation_energy_eV": 5.41, "bare_electron_affinity_eV": -0.78}, "film": {"formula": "InN", "space_group": "P6_3mc", "lattice_lengths_A": [3.54, 3.54, 5.723], "face": "(10-10)", "cells_in_the_ending": 1, "outer_planes_before_relaxing": "InN, InN at 1.0 Å", "note": "The lattice lengths are the unstrained crystal's, and the bare levels the strained film's.", "hse06_gap_eV": 0.68, "r2scan_rvv10_gap_without_spin_orbit_coupling_eV": 0.04, "spin_orbit_coupling_included": true, "bare_ionisation_energy_eV": 5.96, "bare_electron_affinity_eV": 5.27}, "fit": "3 cells of InN(10-10) on 2 of Ba₃Nb₂O₈(0001), with [0001] along [1-210], in 62.5 Å² and 174 atoms; the film is strained by +5.0% and −2.1% in the plane and −0.8% along its normal", "values": {"valence_offset_eV": 2.63, "conduction_offset_eV": -2.87, "work_of_separation_J_per_m2": 0.99, "shortest_distance_across_A": 2.23, "interface_dipole_eV": 3.18, "alignment": "straddling (type I), with the lower conduction edge in InN and the higher valence edge in InN"}, "standard_errors": {}, "definitions": {"valence_offset_eV": "The film's valence edge less the substrate's.", "conduction_offset_eV": "The film's conduction edge less the substrate's.", "work_of_separation_J_per_m2": "The energy to part the interface into two relaxed slabs, with the film still strained.", "shortest_distance_across_A": "The shortest distance between an atom of the substrate and one of the film.", "interface_dipole_eV": "How far joining raises the film's levels against the substrate's, from where a common vacuum level puts them."}, "search": ["the learned potential PET-MAD, with D3's dispersion, relaxed 32 placings, and has a work of separation of 0.87 J/m² for this one", "Ba₃Nb₂O₈ ends, before relaxing and in one cell of its face, in Ba, O₃ at 0.7 Å, Nb at 1.3 Å, O at 2.6 Å", "InN ends, before relaxing and in one cell of its face, in InN, InN at 1.0 Å"], "other_endings": [], "bonding": "shortest distance across 2.23 Å (In–O, the film's atom first); contacts within 1.17 times their covalent radii and 0.7 Å of both atoms' shortest: In–O 4.8 per nm² at 2.23–2.31 Å, N–Ba 8.0 per nm² at 2.55–3.24 Å, In–Ba 1.6 per nm² at 3.24 Å", "structure": {"cell_A": [[6.006, 0.0, 0.0], [0.0, 10.403, 0.0], [0.0, 0.0, 57.6]], "symbols": "Ba O O O Nb O Ba O Nb O O O Ba Ba O O O Nb O Ba O Nb O O O Ba Ba O O O Nb O Ba O Nb O O O Ba Ba O O O Nb O Ba O Nb O O O Ba Ba O O O Nb O Ba O Nb O O O Ba Ba O O O Nb O Ba O Nb O O O Ba In N In N In N In N In N In N In N In N In N In N In N In N In N In N In N In N In N In N In N In N In N In N In N In N In N In N In N In N In N In N In N In N In N In N In N In N In N In N In N In N In N In N In N In N In N In N In N In N", "substrate_atoms": 78, "positions_from_the_learned_potential_A": [[3.0, 5.2, 6.76], [4.67, 2.22, 7.35], [1.75, 2.94, 7.36], [5.59, 5.25, 7.34], [3.0, 1.73, 7.97], [3.01, 5.19, 9.19], [6.0, 3.48, 9.41], [3.01, 1.7, 9.82], [3.0, 5.2, 11.04], [1.5, 4.33, 11.65], [4.51, 4.33, 11.65], [0.0, 1.74, 11.65], [3.0, 1.73, 12.35], [6.01, 3.47, 13.75], [1.51, 0.87, 14.44], [4.5, 0.87, 14.44], [3.0, 3.46, 14.44], [3.0, 5.2, 15.07], [6.01, 3.47, 16.31], [3.0, 1.73, 16.61], [0.0, 0.0, 16.91], [0.0, 3.47, 18.15], [4.5, 2.6, 18.77], [1.51, 2.6, 18.77], [3.0, 0.01, 18.77], [0.0, 0.0, 19.47], [3.0, 1.73, 20.86], [1.51, 4.34, 21.56], [4.5, 4.34, 21.56], [0.0, 1.73, 21.56], [0.01, 3.48, 22.18], [2.16, 1.68, 23.83], [5.95, 0.05, 23.7], [0.01, 3.72, 23.98], [2.68, 1.51, 25.61], [1.97, 0.07, 26.57], [4.49, 1.42, 25.56], [2.21, 3.05, 26.6], [5.22, 3.86, 26.41], [6.0, 10.4, 6.76], [1.67, 7.42, 7.35], [4.75, 8.14, 7.36], [2.59, 0.05, 7.34], [6.01, 6.93, 7.97], [0.01, 10.39, 9.19], [3.0, 8.68, 9.41], [0.01, 6.9, 9.82], [0.0, 0.0, 11.04], [4.5, 9.53, 11.65], [1.51, 9.53, 11.65], [3.0, 6.94, 11.65], [0.0, 6.94, 12.35], [3.0, 8.67, 13.75], [4.51, 6.07, 14.44], [1.5, 6.07, 14.44], [0.0, 8.66, 14.44], [0.0, 10.4, 15.07], [3.0, 8.67, 16.31], [0.0, 6.94, 16.61], [3.0, 5.2, 16.91], [3.0, 8.67, 18.15], [1.5, 7.8, 18.77], [4.51, 7.8, 18.77], [0.0, 5.21, 18.77], [3.0, 5.2, 19.47], [6.01, 6.94, 20.86], [4.51, 9.54, 21.56], [1.5, 9.54, 21.56], [3.0, 6.93, 21.56], [2.99, 8.67, 22.22], [0.89, 6.94, 23.36], [2.9, 5.12, 23.62], [3.2, 8.87, 24.03], [0.32, 6.97, 25.12], [4.66, 6.19, 25.24], [1.6, 6.22, 26.31], [0.02, 8.68, 25.58], [3.63, 8.39, 26.55], [4.32, 2.88, 50.56], [2.31, 2.88, 50.84], [1.53, 1.14, 49.94], [5.33, 1.15, 49.87], [4.5, 4.61, 47.77], [2.31, 4.61, 47.85], [1.54, 2.88, 46.83], [5.32, 2.88, 46.82], [4.52, 2.88, 44.8], [2.31, 2.88, 44.8], [1.52, 1.15, 43.77], [5.31, 1.15, 43.77], [4.52, 4.62, 41.75], [2.31, 4.62, 41.75], [1.52, 2.88, 40.73], [5.31, 2.88, 40.73], [4.52, 2.88, 38.71], [2.31, 2.88, 38.71], [1.52, 1.15, 37.69], [5.31, 1.15, 37.68], [4.52, 4.62, 35.67], [2.31, 4.62, 35.67], [1.52, 2.88, 34.64], [5.31, 2.88, 34.64], [4.52, 2.86, 32.62], [2.31, 2.89, 32.62], [1.49, 1.14, 31.63], [5.3, 1.13, 31.62], [4.53, 4.64, 29.66], [2.32, 4.68, 29.59], [1.52, 2.89, 28.77], [5.4, 2.88, 28.77], [4.32, 6.35, 50.56], [2.31, 6.35, 50.84], [1.53, 4.61, 49.94], [5.33, 4.61, 49.87], [4.5, 8.08, 47.77], [2.31, 8.08, 47.85], [1.54, 6.35, 46.83], [5.32, 6.35, 46.82], [4.52, 6.35, 44.8], [2.31, 6.35, 44.8], [1.52, 4.61, 43.77], [5.31, 4.62, 43.77], [4.52, 8.08, 41.75], [2.31, 8.08, 41.75], [1.52, 6.35, 40.73], [5.31, 6.35, 40.73], [4.52, 6.35, 38.71], [2.31, 6.35, 38.71], [1.52, 4.61, 37.69], [5.31, 4.62, 37.68], [4.52, 8.08, 35.67], [2.31, 8.08, 35.67], [1.52, 6.35, 34.64], [5.31, 6.35, 34.64], [4.51, 6.35, 32.65], [2.3, 6.38, 32.61], [1.5, 4.63, 31.63], [5.31, 4.63, 31.67], [4.53, 8.03, 29.65], [2.27, 8.11, 29.39], [1.32, 6.33, 28.59], [5.21, 6.32, 28.51], [4.32, 9.82, 50.56], [2.31, 9.81, 50.84], [1.53, 8.08, 49.94], [5.33, 8.08, 49.87], [4.5, 1.15, 47.77], [2.31, 1.15, 47.85], [1.54, 9.81, 46.83], [5.32, 9.82, 46.82], [4.52, 9.82, 44.8], [2.31, 9.82, 44.8], [1.52, 8.08, 43.77], [5.31, 8.08, 43.77], [4.52, 1.15, 41.75], [2.31, 1.15, 41.75], [1.52, 9.82, 40.73], [5.31, 9.82, 40.73], [4.52, 9.82, 38.71], [2.31, 9.82, 38.71], [1.52, 8.08, 37.69], [5.31, 8.08, 37.68], [4.52, 1.15, 35.67], [2.31, 1.15, 35.67], [1.52, 9.82, 34.64], [5.31, 9.82, 34.64], [4.51, 9.82, 32.63], [2.3, 9.8, 32.61], [1.52, 8.09, 31.54], [5.32, 8.07, 31.64], [4.52, 1.11, 29.54], [2.31, 1.11, 29.6], [1.25, 9.91, 28.61], [5.18, 9.74, 28.58]], "relaxed_positions_A": [[3.0, 5.2, 6.76], [4.67, 2.22, 7.35], [1.75, 2.94, 7.36], [5.59, 5.25, 7.34], [3.0, 1.73, 7.97], [3.01, 5.19, 9.19], [6.0, 3.48, 9.41], [3.01, 1.7, 9.82], [3.0, 5.2, 11.04], [1.5, 4.33, 11.65], [4.51, 4.33, 11.65], [0.0, 1.74, 11.65], [3.0, 1.73, 12.35], [6.01, 3.47, 13.75], [1.51, 0.87, 14.44], [4.5, 0.87, 14.44], [3.0, 3.46, 14.44], [3.0, 5.2, 15.07], [6.01, 3.47, 16.31], [3.0, 1.73, 16.61], [0.0, 0.0, 16.91], [0.0, 3.47, 18.15], [4.5, 2.6, 18.77], [1.51, 2.6, 18.77], [3.0, 0.01, 18.77], [0.0, 0.0, 19.47], [3.0, 1.73, 20.86], [1.51, 4.34, 21.56], [4.5, 4.34, 21.56], [0.0, 1.73, 21.56], [0.01, 3.48, 22.19], [2.18, 1.68, 23.8], [5.96, 0.04, 23.71], [0.01, 3.73, 23.98], [2.69, 1.51, 25.59], [1.97, 0.08, 26.55], [4.5, 1.41, 25.55], [2.25, 3.05, 26.58], [5.19, 3.86, 26.41], [6.0, 10.4, 6.76], [1.67, 7.42, 7.35], [4.75, 8.14, 7.36], [2.59, 0.05, 7.34], [6.01, 6.93, 7.97], [0.01, 10.39, 9.19], [3.0, 8.68, 9.41], [0.01, 6.9, 9.82], [0.0, 0.0, 11.04], [4.5, 9.53, 11.65], [1.51, 9.53, 11.65], [3.0, 6.94, 11.65], [0.0, 6.94, 12.35], [3.0, 8.67, 13.75], [4.51, 6.07, 14.44], [1.5, 6.07, 14.44], [0.0, 8.66, 14.44], [0.0, 10.4, 15.07], [3.0, 8.67, 16.31], [0.0, 6.94, 16.61], [3.0, 5.2, 16.91], [3.0, 8.67, 18.15], [1.5, 7.8, 18.77], [4.51, 7.8, 18.77], [0.0, 5.21, 18.77], [3.0, 5.2, 19.47], [6.01, 6.94, 20.86], [4.51, 9.54, 21.56], [1.5, 9.54, 21.56], [3.0, 6.93, 21.56], [2.99, 8.67, 22.22], [0.9, 6.97, 23.36], [2.89, 5.12, 23.63], [3.2, 8.89, 24.02], [0.32, 6.97, 25.11], [4.66, 6.2, 25.22], [1.6, 6.21, 26.29], [0.02, 8.68, 25.61], [3.62, 8.38, 26.55], [4.32, 2.88, 50.55], [2.31, 2.88, 50.83], [1.53, 1.15, 49.94], [5.34, 1.15, 49.86], [4.5, 4.62, 47.76], [2.31, 4.61, 47.84], [1.54, 2.88, 46.82], [5.33, 2.88, 46.81], [4.52, 2.88, 44.79], [2.32, 2.88, 44.79], [1.52, 1.15, 43.76], [5.32, 1.15, 43.76], [4.52, 4.62, 41.74], [2.32, 4.62, 41.75], [1.52, 2.88, 40.72], [5.32, 2.88, 40.72], [4.52, 2.88, 38.7], [2.32, 2.88, 38.7], [1.52, 1.15, 37.68], [5.32, 1.15, 37.68], [4.52, 4.62, 35.66], [2.32, 4.62, 35.66], [1.52, 2.88, 34.64], [5.32, 2.88, 34.63], [4.52, 2.86, 32.61], [2.31, 2.89, 32.61], [1.49, 1.14, 31.62], [5.3, 1.13, 31.6], [4.53, 4.65, 29.66], [2.32, 4.69, 29.58], [1.53, 2.89, 28.75], [5.41, 2.89, 28.76], [4.32, 6.35, 50.55], [2.31, 6.35, 50.83], [1.53, 4.61, 49.94], [5.34, 4.61, 49.86], [4.5, 8.08, 47.76], [2.31, 8.08, 47.84], [1.54, 6.35, 46.82], [5.33, 6.35, 46.81], [4.52, 6.35, 44.79], [2.32, 6.35, 44.79], [1.52, 4.62, 43.76], [5.32, 4.62, 43.76], [4.52, 8.08, 41.74], [2.32, 8.09, 41.75], [1.52, 6.35, 40.72], [5.32, 6.35, 40.72], [4.52, 6.35, 38.7], [2.32, 6.35, 38.7], [1.52, 4.62, 37.68], [5.32, 4.62, 37.68], [4.52, 8.08, 35.66], [2.32, 8.09, 35.66], [1.52, 6.35, 34.64], [5.32, 6.35, 34.63], [4.51, 6.35, 32.65], [2.31, 6.38, 32.6], [1.5, 4.63, 31.62], [5.32, 4.63, 31.67], [4.53, 8.03, 29.65], [2.27, 8.11, 29.38], [1.32, 6.33, 28.58], [5.21, 6.32, 28.5], [4.32, 9.82, 50.55], [2.31, 9.81, 50.83], [1.53, 8.08, 49.94], [5.34, 8.08, 49.86], [4.5, 1.15, 47.76], [2.31, 1.15, 47.84], [1.54, 9.82, 46.82], [5.33, 9.82, 46.81], [4.52, 9.82, 44.79], [2.32, 9.82, 44.79], [1.52, 8.08, 43.76], [5.32, 8.09, 43.76], [4.52, 1.15, 41.74], [2.32, 1.15, 41.75], [1.52, 9.82, 40.72], [5.32, 9.82, 40.72], [4.52, 9.82, 38.7], [2.32, 9.82, 38.7], [1.52, 8.08, 37.68], [5.32, 8.09, 37.68], [4.52, 1.15, 35.66], [2.32, 1.15, 35.66], [1.52, 9.82, 34.64], [5.32, 9.82, 34.63], [4.52, 9.82, 32.62], [2.31, 9.8, 32.6], [1.52, 8.1, 31.52], [5.32, 8.07, 31.64], [4.52, 1.11, 29.53], [2.31, 1.11, 29.59], [1.25, 9.92, 28.59], [5.17, 9.75, 28.56]], "largest_force_eV_per_A": 0.068}, "notes_on_the_results": {"warnings": ["r²SCAN all but closes InN's gap, so its edges are less sure."]}, "run_times": ["structure search with the learned potential PET-MAD and D3 (174 atoms): 359 s on 16 vCPUs (Intel Xeon).", "r²SCAN+rVV10 potentials and edges of a bulk crystal in our DFT code, 2 runs (4 to 13 atoms): 4 to 6 s each on 16 vCPUs (AMD EPYC).", "HSE06 band edges of a bulk crystal in our DFT code, 2 runs (4 to 13 atoms): 6 to 11 s each on 16 vCPUs (AMD EPYC).", "r²SCAN+rVV10 relaxation of a slab in our DFT code, 3 runs (78 to 174 atoms): 86 to 499 s each on 16 vCPUs (AMD EPYC, Intel Xeon).", "r²SCAN+rVV10 single point of a slab in our DFT code, 3 runs (78 to 174 atoms): 26 to 250 s each on 16 vCPUs (AMD EPYC, Intel Xeon)."]}